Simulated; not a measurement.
{"material": "P-3m1 La₂O₃(0001) on R-3m Sr₂NI(0001)", "family": "junctions of semiconductors and insulators", "design": {"substrate": "Sr2NI", "film": "La2O3", "fit": 1}, "method": "One abrupt interface between two stoichiometric slabs in vacuum, at 0 K, with the film strained to the substrate. Indices are on the axes of each space group's standard setting. Each crystal was relaxed beforehand in r²SCAN+rVV10 in VASP. The learned potential PET-MAD ranked its faces and endings, and with D3 chose the arrangement, and but for magnetic metals and some other magnets set the film's thinning and inner displacements and each slab's far face, which DFT holds as they are. r²SCAN+rVV10 in our DFT code (PAW, 480 eV, dipole correction) relaxed up to 6 Å on each side of the interface, and the same atoms of each slab alone, for up to three pairs of endings. The values are those of the pair with the highest work of separation less the cost of its two cuts, which is the potential's less what the bare slabs gain in DFT. Band edges are those of the unstrained bulk crystals in HSE06, plus any spin–orbit shift from r²SCAN in VASP, lined up by the atoms' potentials in each slab's middle, and followed to the interface along any field there.", "check_against_measurements": {"summary": "The valence offsets were compared with published measurements on 103 pairs, whatever face was measured, and the conduction offsets on 40, many of them derived from measured gaps. They were 0.91 and 0.93 eV off (root mean square). Half of the valence offsets were within 0.38 eV, but 19 missed by over 1 eV, and the worst by 3.9 eV. Sorted afterwards, those with a face that is said to be made neutral by a partly filled plane, or with a warning of a field, did no better than predicting no change, and those with a gap of over 6 eV were about 1.2 eV off. The work and the dipole are unchecked. About a fifth of the library was added after this comparison: most of its magnets, ordered alloys and semimetals, every crystal of over 24 atoms, and those with Pr, Nd or a noble gas.", "properties": {"valence offset": {"bar": "missed, with a mean error in a change of 0.92 eV, against a bar of 0.35 and 1.76 for predicting no change", "least_change_taken_as_resolved": "0.95 eV"}, "conduction offset": {"bar": "missed, with a mean error in a change of 0.70 eV, against a bar of 0.35 and 1.42 for predicting no change", "least_change_taken_as_resolved": "0.95 eV"}}}, "known_limit": "Our DFT code often warns that a k-mesh, which is shifted off Γ, lacks the crystal's symmetry. For 107 bulk crystals with that warning, the HSE06 gaps were within 0.1 eV of VASP's. Its effect on the slabs is untested.", "warnings": ["Nothing tests how far the two crystals would react in time, or whether this interface could be grown. Other faces, endings or oxygen contents can give very different values."], "caution": "Some of these results are doubtful; see the notes after them.", "substrate": {"formula": "Sr2NI", "space_group": "R-3m", "lattice_lengths_A": [4.003, 4.003, 23.135], "face": "(0001)", "cells_in_the_ending": 2, "outer_planes_before_relaxing": "I, Sr₂ at 2.5 Å", "on_the_relaxed_bare_face": "each element's outermost atom lies at a depth of 0.0 Å for I, 2.4 Å for Sr and 3.7 Å for N", "hse06_gap_eV": 2.8, "r2scan_rvv10_gap_without_spin_orbit_coupling_eV": 2.2, "spin_orbit_coupling_included": true, "bare_ionisation_energy_eV": 5.92, "bare_electron_affinity_eV": 3.12}, "film": {"formula": "La2O3", "space_group": "P-3m1", "lattice_lengths_A": [3.924, 3.924, 6.077], "face": "(0001)", "cells_in_the_ending": 1, "outer_planes_before_relaxing": "O, La at 0.7 Å, O at 2.1 Å", "on_the_relaxed_bare_face": "each element's outermost atom lies at a depth of 0.0 Å for O and 0.6 Å for La", "note": "The lattice lengths are the unstrained crystal's, and the bare levels the strained film's.", "hse06_gap_eV": 5.27, "r2scan_rvv10_gap_without_spin_orbit_coupling_eV": 4.18, "spin_orbit_coupling_included": true, "bare_ionisation_energy_eV": 6.14, "bare_electron_affinity_eV": 0.86}, "fit": "2 cells of La₂O₃(0001) on 2 of Sr₂NI(0001), with [11-20] along [11-20], in 27.8 Å² and 54 atoms; the film is strained by +2.0% and +2.0% in the plane and −2.6% along its normal", "values": {"valence_offset_eV": -0.06, "conduction_offset_eV": 2.42, "work_of_separation_J_per_m2": 0.3, "shortest_distance_across_A": 3.45, "interface_dipole_eV": 0.16, "alignment": "between types I and II, as the two valence edges are nearly level"}, "standard_errors": {}, "definitions": {"valence_offset_eV": "The film's valence edge less the substrate's.", "conduction_offset_eV": "The film's conduction edge less the substrate's.", "work_of_separation_J_per_m2": "The energy to part the interface into two relaxed slabs, with the film still strained.", "shortest_distance_across_A": "The shortest distance between an atom of the substrate and one of the film.", "interface_dipole_eV": "How far joining raises the film's levels against the substrate's, from where a common vacuum level puts them."}, "search": ["the learned potential PET-MAD, with D3's dispersion, relaxed 32 placings, and has a work of separation of 0.43 J/m² for this one", "Sr₂NI(0001) is made neutral by a partly filled outer plane, and ends, before relaxing and in 2 cells of its face, in I, Sr₂ at 2.5 Å", "La₂O₃ ends, before relaxing and in one cell of its face, in O, La at 0.7 Å, O at 2.1 Å"], "other_endings": [], "bonding": "shortest distance across 3.45 Å (La–I, the film's atom first); contacts within 1.17 times their covalent radii and 0.7 Å of both atoms' shortest: La–I 10.8 per nm² at 3.45–3.82 Å", "structure": {"cell_A": [[-2.001, 3.466, 0.0], [-6.004, -3.466, 0.0], [0.0, 0.0, 56.0]], "symbols": "I Sr Sr N N Sr Sr I I Sr Sr N N Sr Sr I I Sr Sr N N Sr Sr I O La O La O O La O La O O La O La O O La O La O O La O La O O La O La O", "substrate_atoms": 24, "positions_from_the_learned_potential_A": [[-2.04, 1.14, 7.55], [-3.96, 0.02, 9.98], [-2.06, 3.43, 9.91], [-2.02, -1.16, 11.3], [-5.99, -1.14, 11.25], [-6.02, 1.15, 12.57], [-1.99, 1.16, 12.59], [-8.01, -0.0, 15.11], [-4.0, -0.0, 15.11], [-4.0, 2.31, 17.65], [-6.0, -1.16, 17.65], [-2.0, 1.16, 18.96], [-6.0, 1.16, 18.96], [-4.0, 0.0, 20.28], [-8.01, 0.0, 20.28], [-6.0, -1.16, 22.82], [-4.0, 2.31, 22.82], [-2.0, 1.16, 25.31], [-4.0, -2.31, 25.32], [-5.99, -3.45, 26.66], [-4.03, -0.01, 26.65], [-1.97, -1.13, 27.92], [-6.02, -1.17, 27.96], [-2.08, 1.12, 30.3], [-3.43, 0.35, 48.45], [-1.43, -0.81, 47.86], [-1.44, 1.5, 46.37], [-3.43, 0.35, 44.92], [-1.43, -0.81, 44.28], [-3.43, 0.35, 42.52], [-1.43, -0.81, 41.89], [-1.43, 1.5, 40.45], [-3.43, 0.35, 39.0], [-1.43, -0.81, 38.38], [-3.39, 0.38, 36.34], [-1.32, -0.74, 35.85], [-1.11, 1.66, 34.56], [-3.68, 0.2, 33.2], [-1.59, -0.9, 33.24], [-5.44, -3.12, 48.45], [-5.43, -0.81, 47.86], [-3.44, -1.96, 46.37], [-5.43, -3.12, 44.92], [-5.43, -0.81, 44.28], [-5.43, -3.12, 42.52], [-5.43, -0.81, 41.89], [-3.43, -1.96, 40.45], [-5.43, -3.12, 39.0], [-5.43, -0.81, 38.38], [-5.46, -3.14, 36.71], [-5.5, -0.85, 35.97], [-3.86, -2.21, 34.37], [-5.47, -3.12, 32.95], [-5.42, -0.8, 32.15]], "relaxed_positions_A": [[-2.04, 1.14, 7.55], [-3.96, 0.02, 9.98], [-2.06, 3.43, 9.91], [-2.02, -1.16, 11.3], [-5.99, -1.14, 11.25], [-6.02, 1.15, 12.57], [-1.99, 1.16, 12.59], [-8.01, 0.0, 15.11], [-4.0, 0.0, 15.11], [-4.0, 2.31, 17.65], [-6.0, -1.16, 17.65], [-2.0, 1.16, 18.96], [-6.0, 1.16, 18.96], [-4.0, 0.0, 20.28], [-8.01, 0.0, 20.28], [-6.0, -1.16, 22.82], [-4.0, 2.31, 22.82], [-1.99, 1.16, 25.35], [-4.0, -2.31, 25.36], [-5.98, -3.45, 26.67], [-4.02, -0.01, 26.65], [-1.97, -1.13, 27.95], [-6.01, -1.16, 28.01], [-2.06, 1.13, 30.28], [-3.46, 0.33, 48.45], [-1.46, -0.82, 47.87], [-1.46, 1.49, 46.37], [-3.45, 0.33, 44.93], [-1.46, -0.83, 44.29], [-3.46, 0.33, 42.52], [-1.45, -0.83, 41.9], [-1.45, 1.49, 40.45], [-3.45, 0.33, 39.0], [-1.45, -0.82, 38.38], [-3.41, 0.36, 36.34], [-1.35, -0.77, 35.87], [-1.16, 1.66, 34.53], [-3.67, 0.21, 33.19], [-1.59, -0.9, 33.14], [-5.46, -3.14, 48.45], [-5.46, -0.82, 47.87], [-3.46, -1.98, 46.37], [-5.45, -3.13, 44.93], [-5.46, -0.83, 44.29], [-5.46, -3.14, 42.52], [-5.46, -0.83, 41.9], [-3.45, -1.98, 40.45], [-5.46, -3.14, 39.0], [-5.45, -0.82, 38.38], [-5.49, -3.15, 36.68], [-5.51, -0.86, 35.97], [-3.84, -2.2, 34.38], [-5.48, -3.15, 32.97], [-5.43, -0.81, 32.12]], "largest_force_eV_per_A": 0.047}, "notes_on_the_results": {"warnings": ["Sr₂NI's bare levels, and so the dipole, are those of its partly filled plane, and may be far from a real surface's. So may the line-up, where the crystals hardly bond."]}, "run_times": ["structure search with the learned potential PET-MAD and D3 (54 atoms): 91 s on 16 vCPUs (AMD EPYC).", "r²SCAN+rVV10 potentials and edges of a bulk crystal in our DFT code, 2 runs (4 to 5 atoms): 5 to 6 s each on 16 vCPUs (AMD EPYC).", "HSE06 band edges of a bulk crystal in our DFT code, 2 runs (4 to 5 atoms): 7 s each on 16 vCPUs (AMD EPYC).", "r²SCAN+rVV10 relaxation of a slab in our DFT code, 3 runs (24 to 54 atoms): 36 to 161 s each on 16 vCPUs (AMD EPYC).", "r²SCAN+rVV10 single point of a slab in our DFT code, 3 runs (24 to 54 atoms): 18 to 72 s each on 16 vCPUs (AMD EPYC, Intel Xeon)."]}